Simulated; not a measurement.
{"material": "Fm-3m HfB₁₂(110) on F-43m CdSe(110)", "family": "metals on semiconductors and insulators", "design": {"substrate": "CdSe F-43m", "film": "HfB12", "fit": 1}, "method": "One abrupt interface between two stoichiometric slabs in vacuum, at 0 K, with the film strained to the substrate. Indices are on the axes of each space group's standard setting. Each crystal was relaxed beforehand in r²SCAN+rVV10 in VASP. The learned potential PET-MAD ranked its faces and endings, and with D3 chose the arrangement, and but for magnetic metals and some other magnets set the film's thinning and inner displacements and each slab's far face, which DFT holds as they are. r²SCAN+rVV10 in our DFT code (PAW, 480 eV, dipole correction) relaxed up to 6 Å on each side of the interface, and the same atoms of each slab alone, for up to three pairs of endings. The values are those of the pair with the highest work of separation less the cost of its two cuts, which is the potential's less what the bare slabs gain in DFT. Band edges are those of the unstrained bulk crystals in HSE06, plus any spin–orbit shift from r²SCAN in VASP, lined up by the atoms' potentials in each slab's middle, and followed to the interface along any field there.", "check_against_measurements": {"summary": "The barriers were compared with published measurements on 249 pairs, whatever face was measured and with a pair's two barriers related by its measured gap, and were 0.45 eV off for electrons and 0.53 for holes (root mean square), with the largest misses on wide gaps. Their differences between two substrates under one metal beat predicting none, though for electrons only narrowly without the gaps of over 5 eV, but those between two metals on one substrate didn't: they were 0.44 eV off against 0.38, though 70% of those measured at 0.2 eV or more had the right sign. The works were compared with those of 62 pairs, mostly from liquid drops on ceramics or glass and then raised by 28% (the median by which the solid metals' calculated surface energies exceed their liquids' measured surface tensions), and were 0.76 J/m² too high on average, most of all on nitrides, SiC and diamond, and their differences were worse than predicting none (1.04 against 0.54 J/m²). The dipole is unchecked. Where two metals' barriers were calculated to differ by 0.65 eV or more, the measured difference was typically a third of that, so a ranking of metals is the calculation's, and may not hold in real contacts. The 25 electron barriers that were calculated at 0.6 eV or less, with 1.5 eV or more for holes, were 0.5 eV too low on average. About a fifth of the library was added after this comparison: most of its magnets, ordered alloys and semimetals, every crystal of over 24 atoms, and those with Pr, Nd or a noble gas. Eleven electron barriers with those metals, seven of them Cr's, were then 0.77 eV off, or 0.43 without Cr on BN, which was 2.2 eV too low. Three more were stopped unfinished.", "properties": {"electron barrier": {"bar": "missed, with an error in a change of substrate of 0.63 eV, against a bar of 0.40 and 1.31 for predicting no change", "least_change_taken_as_resolved": "0.65 eV"}, "hole barrier": {"bar": "missed, with an error in a change of substrate of 0.80 eV, against a bar of 0.40 and 1.71 for predicting no change", "least_change_taken_as_resolved": "0.8 eV"}}, "failed": {"a barrier's change between two metals on one substrate": "an error of 0.44 eV, against a bar of 0.40 and 0.38 for predicting no change", "work of separation": "an error in a change of 1.04 J/m², against a bar of 0.45 and 0.54 for predicting no change"}}, "known_limit": "Against measurements of liquid metals on crystals with a gap, this method's works of separation did worse than predicting no change. They are those of ideal, clean faces, and can be many times the measured ones, above all on diamond, SiC and nitrides. Our DFT code often warns that a k-mesh, which is shifted off Γ, lacks the crystal's symmetry. For 107 bulk crystals with that warning, the HSE06 gaps were within 0.1 eV of VASP's. Its effect on the slabs is untested.", "warnings": ["Nothing tests how far the two crystals would react in time, or whether this interface could be grown. Other faces, endings or oxygen contents can give very different values."], "caution": "Some of these results are doubtful; see the notes after them.", "substrate": {"formula": "CdSe", "space_group": "F-43m", "lattice_lengths_A": [6.111, 6.111, 6.111], "face": "(110)", "cells_in_the_ending": 1, "outer_planes_before_relaxing": "CdSe, CdSe at 2.2 Å", "on_the_relaxed_bare_face": "each element's outermost atom lies at a depth of 0.0 Å for Se and 0.7 Å for Cd", "hse06_gap_eV": 1.39, "r2scan_rvv10_gap_without_spin_orbit_coupling_eV": 1.01, "spin_orbit_coupling_included": true, "bare_ionisation_energy_eV": 6.18, "bare_electron_affinity_eV": 4.79}, "film": {"formula": "HfB12", "space_group": "Fm-3m", "lattice_lengths_A": [7.364, 7.364, 7.364], "face": "(110)", "cells_in_the_ending": 1, "outer_planes_before_relaxing": "B₅, B₅ at 0.9 Å, HfB₂ at 1.8 Å, B₅ at 2.6 Å", "on_the_relaxed_bare_face": "each element's outermost atom lies at a depth of 0.0 Å for B and 1.8 Å for Hf", "note": "The lattice lengths are the unstrained crystal's, and the bare levels the strained film's.", "bare_work_function_eV": 5.09}, "fit": "2 cells of HfB₁₂(110) on 3 of CdSe(110), with [001] along [1-1-2], in 79.2 Å² and 170 atoms; the film is strained by +1.6% and +1.6% in the plane and −0.3% along its normal", "values": {"electron_barrier_eV": 0.02, "hole_barrier_eV": 1.37, "work_of_separation_J_per_m2": 1.39, "shortest_distance_across_A": 2.06, "interface_dipole_eV": 0.28}, "standard_errors": {"work_of_separation_J_per_m2": 0.02, "electron_barrier_eV": 0.25, "hole_barrier_eV": 0.25, "interface_dipole_eV": 0.23, "shortest_distance_across_A": 0.01}, "definitions": {"electron_barrier_eV": "The substrate's conduction edge less the Fermi level.", "hole_barrier_eV": "The Fermi level less the substrate's valence edge.", "work_of_separation_J_per_m2": "The energy to part the interface into two relaxed slabs, with the film still strained.", "shortest_distance_across_A": "The shortest distance between an atom of the substrate and one of the film.", "interface_dipole_eV": "How far joining raises the film's levels against the substrate's, from where a common vacuum level puts them.", "standard_errors": "Rough allowances for tied endings, a field in a slab, charge in r²SCAN's bands or a semimetal's gap on the k-mesh. They aren't statistical, and leave out the method's own error."}, "search": ["the learned potential PET-MAD, with D3's dispersion, relaxed 30 placings of 3 pairs of endings, and has a work of separation of 1.53 J/m² for this one", "CdSe ends, before relaxing and in one cell of its face, in CdSe, CdSe at 2.2 Å", "HfB₁₂ ends, before relaxing and in one cell of its face, in B₅, B₅ at 0.9 Å, HfB₂ at 1.8 Å, B₅ at 2.6 Å"], "other_endings": ["in the same DFT with HfB₁₂ ending in HfB₂, B₅ at 0.9 Å, B₅ at 1.7 Å, HfB₂ at 2.6 Å, which ranks 0.09 J/m² behind: electron barrier −0.27 eV, hole barrier 1.66 eV, dipole +0.04 eV and work of separation 1.42 J/m², with a bare work function of 4.56 eV for HfB₁₂ and B–Se nearest across (its joined cell's furthest atom, of Se, moved 1.83 Å; less sure, for charge in r²SCAN's own bands, a negative barrier and a rearranged joined cell)", "in the same DFT with HfB₁₂ ending in B₅, HfB₂ at 0.9 Å, B₅ at 1.8 Å, B₅ at 2.6 Å, which ranks 0.73 J/m² behind: electron barrier −0.37 eV, hole barrier 1.76 eV, dipole +0.69 eV and work of separation 1.05 J/m², with a bare work function of 5.11 eV for HfB₁₂ and B–Se nearest across (its joined cell's furthest atom, of Se, moved 1.16 Å; less sure, for charge in r²SCAN's own bands, a negative barrier, a rearranged bare slab and the start of a reaction or of mixing)", "another pair of endings ties with the first, in this ranking or in the potential's alone, so its values could have come first"], "bonding": "shortest distance across 2.06 Å (B–Se, the film's atom first); contacts within 1.17 times their covalent radii and 0.7 Å of both atoms' shortest: B–Se 5.0 per nm² at 2.06–2.24 Å, B–Cd 5.0 per nm² at 2.21–2.41 Å", "structure": {"cell_A": [[4.321, 6.111, 0.0], [-8.642, 6.111, 0.0], [0.0, 0.0, 46.08]], "symbols": "Cd Se Cd Se Cd Se Cd Se Cd Se Cd Se Cd Se Cd Se Cd Se Cd Se Cd Se Cd Se Cd Se Cd Se Cd Se Cd Se Cd Se Cd Se Cd Se Cd Se Cd Se Cd Se Cd Se Cd Se Cd Se Cd Se Cd Se Cd Se Cd Se Cd Se Cd Se Cd Se Cd Se Hf B B B B B B B B B B B B Hf B B B B B B B B B B B B Hf B B B B B B B B B B B B Hf B B B B B B B B B B B B Hf B B B B B B B B B B B B Hf B B B B B B B B B B B B Hf B B B B B B B B B B B B Hf B B B B B B B B B B B B", "substrate_atoms": 66, "positions_from_the_learned_potential_A": [[-4.32, 6.59, 7.37], [-2.15, 7.8, 6.64], [-2.16, 9.18, 8.86], [-4.32, 10.71, 9.03], [-4.32, 6.15, 11.19], [-2.16, 7.68, 11.1], [-2.16, 9.17, 13.29], [-4.32, 10.69, 13.29], [-4.32, 6.11, 15.45], [-2.16, 7.64, 15.45], [-2.16, 9.17, 17.61], [-4.32, 10.69, 17.61], [-4.32, 6.11, 19.77], [-2.16, 7.64, 19.77], [-2.16, 9.17, 21.93], [-4.32, 10.69, 21.93], [-4.33, 6.15, 24.05], [-2.19, 7.66, 24.14], [-2.3, 9.03, 26.44], [-4.32, 10.74, 26.19], [-4.04, 5.29, 28.46], [-2.05, 7.32, 28.41], [0.0, 0.48, 7.37], [-6.48, 7.8, 6.64], [2.17, 3.07, 8.86], [0.0, 4.6, 9.03], [0.01, 0.04, 11.19], [-6.48, 7.68, 11.1], [2.16, 3.06, 13.29], [-0.0, 4.58, 13.29], [0.0, 0.0, 15.45], [-6.48, 7.64, 15.45], [2.16, 3.06, 17.61], [-0.0, 4.58, 17.61], [-0.0, 0.0, 19.77], [-6.48, 7.64, 19.77], [2.16, 3.06, 21.93], [-0.0, 4.58, 21.93], [-8.59, 6.16, 24.02], [-6.46, 7.7, 24.14], [2.18, 3.1, 26.34], [0.06, 4.63, 26.1], [-8.31, 6.08, 28.27], [-5.93, 7.36, 28.2], [0.0, 6.59, 7.37], [-2.15, 1.69, 6.64], [-2.16, 3.07, 8.86], [-4.32, 4.6, 9.03], [0.01, 6.15, 11.19], [-2.16, 1.57, 11.1], [-2.16, 3.06, 13.29], [-4.32, 4.58, 13.29], [0.0, 6.11, 15.45], [2.16, 7.64, 15.45], [-2.16, 3.06, 17.61], [-4.32, 4.58, 17.61], [0.0, 6.11, 19.77], [-2.16, 1.53, 19.77], [-2.16, 3.06, 21.93], [-4.32, 4.58, 21.93], [0.01, 6.22, 23.99], [-2.11, 1.55, 24.13], [-2.18, 3.22, 26.17], [-4.46, 4.43, 26.07], [0.3, 5.76, 28.46], [-1.62, 2.63, 28.77], [-5.2, 9.89, 39.37], [-0.18, 1.76, 39.44], [-1.53, 2.71, 39.34], [1.58, 5.1, 38.99], [1.2, 8.17, 39.1], [1.41, 2.2, 39.03], [-1.45, 4.43, 39.1], [-0.06, 0.11, 39.02], [1.24, 6.63, 38.24], [1.33, 3.64, 38.08], [0.02, 4.91, 38.24], [2.87, 5.82, 38.08], [-7.0, 6.58, 38.2], [-0.66, 2.08, 36.96], [-0.07, 6.26, 37.13], [2.84, 4.2, 37.14], [-7.14, 6.68, 36.47], [1.41, 3.61, 36.32], [1.47, 6.76, 36.4], [2.92, 5.75, 36.32], [-0.03, 4.64, 36.41], [1.45, 2.12, 35.54], [-2.85, 2.1, 35.55], [0.01, 0.09, 35.54], [-1.4, 4.15, 35.55], [1.43, 5.2, 35.49], [-5.19, 9.9, 34.77], [0.04, 1.61, 34.56], [-1.39, 2.6, 34.6], [1.42, 5.21, 33.81], [1.42, 8.14, 33.81], [-7.06, 8.26, 33.79], [-1.35, 4.2, 33.8], [-8.61, 6.13, 33.73], [1.39, 6.7, 32.91], [1.51, 3.66, 33.01], [0.01, 4.68, 32.89], [2.9, 5.67, 32.96], [-7.18, 6.8, 32.76], [-0.9, 2.19, 32.23], [0.03, 6.15, 31.69], [-5.71, 10.23, 32.08], [-6.81, 6.37, 31.09], [1.38, 3.47, 31.26], [1.57, 6.82, 31.14], [3.02, 5.7, 31.19], [-0.09, 4.49, 31.1], [1.18, 1.77, 30.94], [-2.91, 2.24, 30.36], [0.15, 0.41, 30.56], [-1.58, 4.08, 30.37], [1.31, 5.26, 30.41], [-0.88, 6.83, 39.37], [-4.5, 4.81, 39.44], [-5.85, 5.77, 39.34], [-2.75, 8.16, 38.99], [-3.12, 11.23, 39.1], [-2.91, 5.25, 39.03], [-5.77, 7.48, 39.1], [-4.39, 3.16, 39.02], [-3.08, 9.69, 38.24], [-2.99, 6.7, 38.08], [-4.3, 7.96, 38.24], [-1.46, 8.87, 38.08], [-2.68, 3.52, 38.2], [-4.98, 5.14, 36.96], [-4.39, 9.32, 37.13], [-1.48, 7.26, 37.14], [-2.82, 3.62, 36.47], [-2.91, 6.67, 36.32], [-2.85, 9.82, 36.4], [-1.41, 8.8, 36.32], [-4.35, 7.69, 36.41], [-2.87, 5.18, 35.54], [-7.17, 5.16, 35.55], [-4.31, 3.15, 35.54], [-5.72, 7.21, 35.55], [-2.89, 8.26, 35.49], [-0.64, 6.67, 34.79], [-4.29, 4.65, 34.6], [-5.7, 5.64, 34.64], [-3.07, 8.39, 33.71], [-7.05, 5.18, 33.6], [-2.76, 5.26, 33.8], [-5.66, 7.08, 33.66], [-0.04, 9.14, 33.79], [-2.64, 9.78, 32.63], [-2.62, 6.81, 32.99], [-4.24, 7.48, 32.68], [-1.44, 8.51, 32.95], [-2.85, 3.63, 33.03], [-4.84, 5.03, 32.31], [-4.3, 9.21, 32.22], [-1.43, 7.21, 31.66], [-2.86, 3.61, 31.39], [-3.14, 6.62, 31.3], [-3.2, 9.54, 30.87], [-1.47, 9.03, 31.23], [-4.28, 8.02, 30.92], [-3.17, 5.01, 30.54], [-3.47, 11.17, 30.44], [-4.27, 3.49, 30.49], [-5.8, 7.56, 30.23], [-2.55, 7.96, 30.31]], "relaxed_positions_A": [[-4.32, 6.59, 7.37], [-2.15, 7.8, 6.64], [-2.16, 9.18, 8.86], [-4.32, 10.71, 9.03], [-4.32, 6.15, 11.19], [-2.16, 7.68, 11.1], [-2.16, 9.17, 13.29], [-4.32, 10.69, 13.29], [-4.32, 6.11, 15.45], [-2.16, 7.64, 15.45], [-2.16, 9.17, 17.61], [-4.32, 10.69, 17.61], [-4.32, 6.11, 19.77], [-2.16, 7.64, 19.77], [-2.16, 9.17, 21.93], [-4.32, 10.69, 21.93], [-4.28, 6.14, 24.06], [-2.17, 7.69, 24.15], [-2.27, 9.05, 26.49], [-4.31, 10.74, 26.19], [-3.9, 5.4, 28.41], [-1.93, 7.37, 28.44], [0.0, 0.48, 7.37], [-6.48, 7.8, 6.64], [2.17, 3.07, 8.86], [0.0, 4.6, 9.03], [0.01, 0.04, 11.19], [-6.48, 7.68, 11.1], [2.16, 3.06, 13.29], [0.0, 4.58, 13.29], [0.0, 0.0, 15.45], [-6.48, 7.64, 15.45], [2.16, 3.06, 17.61], [0.0, 4.58, 17.61], [0.0, 0.0, 19.77], [-6.48, 7.64, 19.77], [2.16, 3.06, 21.93], [0.0, 4.58, 21.93], [-8.58, 6.15, 24.03], [-6.43, 7.65, 24.1], [2.24, 3.03, 26.3], [0.07, 4.54, 26.04], [-8.4, 6.08, 28.3], [-5.98, 7.33, 28.23], [0.0, 6.59, 7.37], [-2.15, 1.69, 6.64], [-2.16, 3.07, 8.86], [-4.32, 4.6, 9.03], [0.01, 6.15, 11.19], [-2.16, 1.57, 11.1], [-2.16, 3.06, 13.29], [-4.32, 4.58, 13.29], [0.0, 6.11, 15.45], [2.16, 7.64, 15.45], [-2.16, 3.06, 17.61], [-4.32, 4.58, 17.61], [0.0, 6.11, 19.77], [-2.16, 1.53, 19.77], [-2.16, 3.06, 21.93], [-4.32, 4.58, 21.93], [0.01, 6.23, 24.0], [-2.1, 1.55, 24.12], [-2.19, 3.12, 26.25], [-4.42, 4.44, 26.07], [0.73, 5.37, 28.38], [-1.62, 2.56, 28.8], [-5.24, 9.91, 39.4], [-0.22, 1.78, 39.47], [-1.57, 2.74, 39.37], [1.54, 5.12, 39.02], [1.16, 8.19, 39.13], [1.37, 2.22, 39.06], [-1.49, 4.45, 39.13], [-0.1, 0.13, 39.05], [1.2, 6.65, 38.27], [1.29, 3.67, 38.11], [-0.02, 4.93, 38.27], [2.83, 5.84, 38.11], [-7.04, 6.6, 38.23], [-0.7, 2.1, 37.0], [-0.11, 6.28, 37.16], [2.8, 4.22, 37.17], [-7.18, 6.7, 36.5], [1.37, 3.64, 36.35], [1.43, 6.78, 36.43], [2.88, 5.77, 36.35], [-0.07, 4.66, 36.44], [1.41, 2.15, 35.57], [-2.89, 2.12, 35.58], [-0.02, 0.11, 35.57], [-1.44, 4.18, 35.58], [1.39, 5.22, 35.52], [-5.19, 9.92, 34.82], [-0.01, 1.63, 34.59], [-1.43, 2.62, 34.63], [1.37, 5.24, 33.85], [1.4, 8.15, 33.83], [-7.09, 8.3, 33.82], [-1.36, 4.21, 33.82], [-8.65, 6.15, 33.75], [1.34, 6.7, 32.93], [1.53, 3.71, 33.08], [-0.01, 4.68, 32.91], [2.85, 5.65, 33.0], [-7.23, 6.84, 32.8], [-0.96, 2.18, 32.24], [-0.03, 6.19, 31.75], [-5.76, 10.24, 32.01], [-6.82, 6.34, 31.11], [1.32, 3.47, 31.33], [1.5, 6.77, 31.13], [2.99, 5.73, 31.23], [-0.08, 4.54, 31.11], [1.18, 1.73, 31.1], [-2.97, 2.19, 30.4], [0.14, 0.38, 30.62], [-1.57, 4.14, 30.39], [1.5, 5.1, 30.43], [-0.92, 6.86, 39.4], [-4.54, 4.83, 39.47], [-5.89, 5.79, 39.37], [-2.78, 8.18, 39.02], [-3.16, 11.25, 39.13], [-2.95, 5.28, 39.06], [-5.81, 7.51, 39.13], [-4.43, 3.19, 39.05], [-3.12, 9.71, 38.27], [-3.03, 6.72, 38.11], [-4.34, 7.99, 38.27], [-1.49, 8.89, 38.11], [-2.72, 3.55, 38.23], [-5.02, 5.16, 37.0], [-4.43, 9.34, 37.16], [-1.52, 7.28, 37.17], [-2.86, 3.64, 36.5], [-2.95, 6.69, 36.35], [-2.89, 9.84, 36.43], [-1.45, 8.83, 36.35], [-4.39, 7.71, 36.44], [-2.91, 5.2, 35.57], [-7.21, 5.18, 35.58], [-4.35, 3.17, 35.57], [-5.76, 7.23, 35.58], [-2.93, 8.28, 35.52], [-0.65, 6.69, 34.8], [-4.31, 4.67, 34.61], [-5.72, 5.65, 34.65], [-3.09, 8.39, 33.75], [-7.1, 5.2, 33.63], [-2.77, 5.27, 33.84], [-5.7, 7.12, 33.69], [-0.06, 9.14, 33.83], [-2.7, 9.79, 32.68], [-2.68, 6.8, 33.01], [-4.28, 7.52, 32.73], [-1.46, 8.55, 32.98], [-2.88, 3.64, 33.06], [-4.88, 5.06, 32.29], [-4.34, 9.23, 32.19], [-1.47, 7.23, 31.7], [-2.82, 3.58, 31.41], [-3.13, 6.61, 31.3], [-3.21, 9.55, 30.89], [-1.47, 9.01, 31.24], [-4.28, 8.0, 30.94], [-3.18, 4.98, 30.53], [-3.51, 11.14, 30.39], [-4.27, 3.48, 30.51], [-5.79, 7.48, 30.27], [-2.55, 7.96, 30.32]], "largest_force_eV_per_A": 0.076}, "notes_on_the_results": {"warnings": ["The Fermi level has reached r²SCAN's own conduction band, whose carriers hold it back, so the barriers are less sure. The edges are read just behind the relaxed atoms.", "The joined cell has rearranged, moving an atom of Se in CdSe by 1.2 Å, and another search could end elsewhere."]}, "run_times": ["structure search with the learned potential PET-MAD and D3 (170 atoms): 295 s on 16 vCPUs (Intel Xeon).", "r²SCAN+rVV10 potentials and edges of a bulk crystal in our DFT code (2 atoms): 6 s on 16 vCPUs (Intel Xeon).", "HSE06 band edges of a bulk crystal in our DFT code (2 atoms): 11 s on 16 vCPUs (Intel Xeon).", "r²SCAN+rVV10 relaxation of a slab in our DFT code, 7 runs (66 to 170 atoms): 25 to 1,704 s each on 16 vCPUs (AMD EPYC, Intel Xeon).", "r²SCAN+rVV10 single point of a slab in our DFT code, 7 runs (66 to 170 atoms): 37 to 664 s each on 16 vCPUs (AMD EPYC, Intel Xeon)."]}